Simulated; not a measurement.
{"material": "amorphous Si₄₂Y₄₁Ti₉Sc₈ oxynitride with 23% N", "family": "silicate, aluminate and oxynitride glasses", "design": {"Al": 0, "Mg": 0, "Sr": 0, "La": 0, "Y": 41, "Sc": 8, "Ta": 0, "Ti": 9, "nitrogen": 23}, "nominal_atomic_percent": {"Si": 16.32, "Y": 15.93, "Ti": 3.5, "Sc": 3.11, "O": 47.09, "N": 14.06}, "method": "One small cell of this glass, which a learned potential quenched from the melt. r²SCAN in the DFT code relaxed the atoms without spin, in a cell whose volume the potential had set, and HSE06 was run on the result. A gap lies between a cell's highest filled and lowest empty levels at Γ, so tail and defect states count. The formation energy is from the elements' crystals and O₂ and N₂ molecules, with no correction. The quench is many orders of magnitude faster than any real melt's, and the glass has no hydrogen or pores, so a deposited film may be denser or lighter. This composition may crystallise, unmix or lose nitrogen when it is really melted.", "check_against_measurements": "None of these values has been checked against measurements.", "atoms_in_the_cell": {"N": 11, "O": 38, "Sc": 2, "Si": 13, "Ti": 3, "Y": 13}, "shows_crystalline_order": false, "formation_energy_ev_per_atom": -2.929, "r2scan_gap_ev": 2.976, "hse06_gap_ev": 4.045, "relaxation": {"converged": true, "steps": 8, "energy_change_ev": -0.191, "largest_force_left_ev_per_angstrom": 0.063}, "structure_from_the_learned_potential": {"cubic_cell_side_angstrom": 10.164, "positions_angstrom": {"N": [[9.48, 1.537, 2.467], [5.29, 8.902, 2.06], [2.663, 7.233, 8.801], [5.762, 4.421, 3.899], [6.907, 6.953, 3.551], [7.575, 9.265, 9.891], [0.03, 8.202, 9.536], [6.643, 3.55, 1.261], [8.156, 7.145, 7.994], [4.235, 9.874, 4.788], [6.991, 5.481, 6.092]], "O": [[1.67, 0.428, 6.509], [7.416, 4.226, 9.02], [4.949, 5.657, 8.317], [6.492, 0.873, 7.92], [7.516, 9.722, 3.662], [3.641, 2.384, 5.952], [8.097, 6.654, 0.514], [2.378, 8.642, 0.77], [9.697, 4.429, 7.136], [6.885, 8.614, 5.8], [4.816, 2.789, 9.02], [9.346, 3.721, 0.693], [0.877, 1.56, 0.32], [4.999, 0.523, 0.025], [8.181, 1.897, 5.655], [2.686, 5.037, 7.18], [1.936, 2.42, 8.118], [0.879, 6.206, 3.675], [2.861, 4.5, 4.377], [5.195, 8.456, 7.988], [3.894, 0.588, 7.828], [9.211, 8.026, 4.985], [0.629, 2.891, 5.029], [1.413, 3.444, 2.015], [4.607, 6.896, 5.974], [1.681, 8.933, 3.707], [9.795, 8.091, 2.641], [3.931, 7.169, 3.327], [1.235, 6.248, 0.903], [5.1, 6.341, 1.206], [8.527, 4.736, 3.807], [7.969, 1.729, 9.851], [1.256, 7.527, 5.806], [6.03, 1.81, 3.243], [2.774, 0.742, 2.378], [4.107, 3.379, 2.04], [9.048, 0.28, 7.814], [3.238, 4.705, 9.92]], "Sc": [[8.975, 2.691, 4.089], [5.388, 4.655, 10.066]], "Si": [[5.409, 7.281, 2.573], [1.507, 7.513, 10.042], [8.484, 7.817, 9.632], [5.114, 1.235, 8.749], [7.838, 3.305, 0.152], [2.771, 1.534, 7.055], [0.549, 7.795, 4.094], [7.674, 8.293, 4.369], [5.672, 3.306, 2.643], [7.074, 5.357, 4.345], [7.809, 0.393, 8.855], [3.268, 5.674, 8.554], [0.156, 2.539, 1.414]], "Ti": [[8.14, 5.285, 7.575], [3.635, 9.333, 3.204], [6.101, 7.305, 6.956]], "Y": [[1.144, 5.11, 5.63], [2.556, 2.35, 3.902], [6.284, 0.671, 5.249], [9.43, 5.957, 1.988], [0.74, 9.825, 1.754], [2.906, 2.47, 0.243], [2.831, 5.44, 2.343], [6.879, 0.346, 1.684], [3.272, 8.618, 6.41], [4.536, 4.645, 5.87], [10.064, 2.123, 7.016], [9.949, 8.498, 7.202], [4.515, 8.434, 10.081]]}}, "structure_relaxed_by_dft": {"cubic_cell_side_angstrom": 10.164, "positions_angstrom": {"N": [[9.501, 1.573, 2.479], [5.267, 8.886, 2.065], [2.694, 7.254, 8.793], [5.803, 4.33, 3.912], [6.851, 6.937, 3.579], [7.628, 9.271, 9.894], [0.004, 8.11, 9.429], [6.668, 3.501, 1.261], [8.049, 7.117, 8.013], [4.214, 9.876, 4.801], [6.958, 5.44, 6.082]], "O": [[1.665, 0.483, 6.489], [7.39, 4.223, 9.033], [5.006, 5.764, 8.383], [6.482, 0.863, 7.918], [7.533, 9.688, 3.656], [3.657, 2.386, 5.983], [8.092, 6.672, 0.563], [2.328, 8.697, 0.712], [9.664, 4.491, 7.094], [6.916, 8.63, 5.814], [4.823, 2.787, 9.013], [9.368, 3.724, 0.652], [0.891, 1.571, 0.322], [5.015, 0.52, 0.036], [8.192, 1.905, 5.614], [2.764, 5.047, 7.181], [1.917, 2.474, 8.105], [0.916, 6.197, 3.694], [2.904, 4.474, 4.374], [5.175, 8.511, 7.963], [3.838, 0.604, 7.899], [9.188, 7.92, 4.965], [0.641, 2.917, 5.057], [1.418, 3.463, 2.01], [4.612, 6.9, 5.988], [1.676, 8.931, 3.744], [9.822, 8.078, 2.635], [3.892, 7.185, 3.34], [1.275, 6.284, 0.896], [5.063, 6.293, 1.276], [8.545, 4.77, 3.793], [7.996, 1.734, 9.806], [1.241, 7.534, 5.834], [5.956, 1.74, 3.211], [2.758, 0.744, 2.398], [4.142, 3.387, 1.989], [9.043, 0.296, 7.779], [3.265, 4.728, 9.904]], "Sc": [[9.01, 2.744, 4.082], [5.402, 4.637, 10.089]], "Si": [[5.383, 7.28, 2.607], [1.497, 7.528, 9.996], [8.464, 7.776, 9.624], [5.116, 1.229, 8.757], [7.856, 3.296, 0.142], [2.759, 1.561, 7.079], [0.553, 7.773, 4.092], [7.661, 8.253, 4.373], [5.684, 3.257, 2.624], [7.078, 5.333, 4.335], [7.824, 0.39, 8.84], [3.32, 5.71, 8.551], [0.167, 2.553, 1.403]], "Ti": [[8.082, 5.259, 7.557], [3.609, 9.335, 3.223], [6.082, 7.337, 6.995]], "Y": [[1.196, 5.131, 5.645], [2.552, 2.32, 3.946], [6.308, 0.662, 5.214], [9.495, 5.963, 1.961], [0.743, 9.864, 1.809], [2.886, 2.494, 0.229], [2.865, 5.442, 2.328], [6.85, 0.284, 1.679], [3.268, 8.6, 6.439], [4.576, 4.634, 5.867], [10.038, 2.163, 7.019], [9.876, 8.473, 7.179], [4.456, 8.44, 10.089]]}}, "run_times": ["a learned potential's quench at 7 K/ps in LAMMPS, 4 melts to a run, 4 runs (399 atoms): 2,238 to 3,639 s each on 4 vCPUs (AMD EPYC, Intel Xeon).", "a learned potential's quench of 6 small cells in LAMMPS (80 atoms): 216 s on 4 vCPUs (AMD EPYC).", "r²SCAN relaxation, 6 runs (80 to 82 atoms): 39 to 154 s each on 16 vCPUs (AMD EPYC, Intel Xeon).", "r²SCAN single point, 6 runs (80 to 82 atoms): 8 to 14 s each on 16 vCPUs (Intel Xeon).", "HSE06 single point, 6 runs (80 to 82 atoms): 16 to 37 s each on 16 vCPUs (Intel Xeon)."]}